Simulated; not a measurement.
{"series": "Core-level shifts of the host's atoms around a guest on a site of Ga next to a vacancy of Ga in β-Ga₂O₃", "what_changes": "the guest and the charge, and with them at times the shape or the kind of site", "about": "These values are gathered from the members' own records, and the series may have further members that aren't given here. A pair of members is compared in the methods that have both. The methods disagree on it if two put it in opposite orders, each by more than any stated margin, and it's otherwise too close to tell if one is within that margin. Signs are counted likewise. A percentage is null where the mean size is within the margin. Agreement between methods doesn't show that they're right.", "quantities": [{"quantity": "the O 1s shift of any O that is bonded to H, or else of the defect's own O, or else of the one whose bonds it changes most, or if our count of bonds finds none, of the one within 5.5 Å that has the largest initial-state shift, against its own site in the perfect crystal (or, if it's on none, the mean of the sites), in eV", "methods_and_checks": ["Each is a ΔSCF shift in VASP, with a whole core hole, on r²SCAN's structure in a cell of 170 sites, and is positive for a higher binding energy. A small v is a vacancy. This method missed its lab check: r²SCAN's shifts of hosts' atoms were a mean 56% off those measured for the same bonds at surfaces, at interfaces and in films, mostly too large at charged defects and too small at neutral ones, and its shifts of guests were 89% off. That of Si–H in silicon had the wrong sign, and no metal's line was checked."], "members": [{"member": "Al_Ga–v_Ga(-3)", "note": "The O is on or near a site of its own, 1.8 Å from the nearest part of the defect, and has 1 Al at 1.87 Å and 2 Ga at 1.91 Å. The empty site of Ga is of kind 1 of 2, which has 4 O at 1.84 to 1.87 Å in the perfect crystal. The empty site of Ga is of kind 1 of 2, which has 4 O at 1.84 to 1.87 Å in the perfect crystal.", "r²SCAN": -1.87, "HSE06": -1.9, "PBEsol": -1.8}, {"member": "Ge_Ga–v_Ga(-2)", "note": "The O is on or near a site of its own, 1.8 Å from the nearest part of the defect, and has 2 Ga at 1.84 to 1.93 Å and 1 Ge at 1.94 Å. The empty site of Ga is of kind 1 of 2, which has 4 O at 1.84 to 1.87 Å in the perfect crystal. The empty site of Ga is of kind 1 of 2, which has 4 O at 1.84 to 1.87 Å in the perfect crystal.", "r²SCAN": -1.01, "HSE06": -1.03, "PBEsol": -0.99}, {"member": "Hf_Ga–v_Ga(-2)", "note": "The O is on or near a site of its own, 2.0 Å from the nearest part of the defect, and has 2 Ga at 1.95 to 1.96 Å and 1 Hf at 2.04 Å. The empty site of Ga is of kind 1 of 2, which has 4 O at 1.84 to 1.87 Å in the perfect crystal. The empty site of Ga is of kind 1 of 2, which has 4 O at 1.84 to 1.87 Å in the perfect crystal.", "r²SCAN": -1.17, "HSE06": -1.17, "PBEsol": -1.15}, {"member": "In_Ga–v_Ga(-3)", "note": "The O is on or near a site of its own, 1.9 Å from the nearest part of the defect, and has 3 Ga at 1.98 to 2.02 Å and 1 In at 2.11 Å. The empty site of Ga is of kind 1 of 2, which has 4 O at 1.84 to 1.87 Å in the perfect crystal. The empty site of Ga is of kind 1 of 2, which has 4 O at 1.84 to 1.87 Å in the perfect crystal. The empty site of Ga is of kind 1 of 2, which has 4 O at 1.84 to 1.87 Å in the perfect crystal. The site of Ga that holds In is of kind 2 of 2, which has 6 O at 1.94 to 2.08 Å in the perfect crystal.", "r²SCAN": -1.5, "HSE06": -1.51, "PBEsol": -1.46}, {"member": "Si_Ga–v_Ga(-2)", "note": "The O is on or near a site of its own, 1.7 Å from the nearest part of the defect, and has 1 Si at 1.75 Å and 2 Ga at 1.95 Å. The empty site of Ga is of kind 1 of 2, which has 4 O at 1.84 to 1.87 Å in the perfect crystal. The empty site of Ga is of kind 1 of 2, which has 4 O at 1.84 to 1.87 Å in the perfect crystal.", "r²SCAN": -0.87, "HSE06": -0.88, "PBEsol": -0.84}, {"member": "Sn_Ga–v_Ga(-2)", "note": "The O is on or near a site of its own, 1.9 Å from the nearest part of the defect, and has 2 Ga at 1.83 to 1.93 Å and 1 Sn at 2.06 Å. The empty site of Ga is of kind 1 of 2, which has 4 O at 1.84 to 1.87 Å in the perfect crystal. The empty site of Ga is of kind 1 of 2, which has 4 O at 1.84 to 1.87 Å in the perfect crystal.", "r²SCAN": -0.98, "HSE06": -1.0, "PBEsol": -0.98}, {"member": "Ti_Ga–v_Ga(-2)", "note": "The O is on or near a site of its own, 1.8 Å from the nearest part of the defect, and has 2 Ga at 1.83 to 1.93 Å and 1 Ti at 1.99 Å. The empty site of Ga is of kind 1 of 2, which has 4 O at 1.84 to 1.87 Å in the perfect crystal. The empty site of Ga is of kind 1 of 2, which has 4 O at 1.84 to 1.87 Å in the perfect crystal.", "r²SCAN": -1.24, "HSE06": -1.23, "PBEsol": -1.23}, {"member": "Zr_Ga–v_Ga(-2)", "note": "The O is on or near a site of its own, 2.0 Å from the nearest part of the defect, and has 2 Ga at 1.96 Å and 1 Zr at 2.05 Å. The empty site of Ga is of kind 1 of 2, which has 4 O at 1.84 to 1.87 Å in the perfect crystal. The empty site of Ga is of kind 1 of 2, which has 4 O at 1.84 to 1.87 Å in the perfect crystal.", "r²SCAN": -1.21, "HSE06": -1.2, "PBEsol": -1.18}], "agreement": {"margin": 0.1, "all methods": {"on_each_member's_sign": {"agree": 8, "disagree": 0}, "on_each_pair's_order": {"agree": 24, "disagree": 0, "too_close_to_tell": 4}}, "HSE06 against r²SCAN": {"on_each_member's_sign": {"agree": 8, "disagree": 0}, "on_each_pair's_order": {"agree": 24, "disagree": 0, "too_close_to_tell": 4}, "mean_difference": -0.00875, "mean_absolute_difference_as_percent_of_the_mean_size": 1.1, "mean_absolute_difference_in_changes_between_members_as_percent_of_their_mean_size": 4.7}, "PBEsol against r²SCAN": {"on_each_member's_sign": {"agree": 8, "disagree": 0}, "on_each_pair's_order": {"agree": 24, "disagree": 0, "too_close_to_tell": 4}, "mean_difference": 0.0275, "mean_absolute_difference_as_percent_of_the_mean_size": 2.2, "mean_absolute_difference_in_changes_between_members_as_percent_of_their_mean_size": 6.6}}}]}